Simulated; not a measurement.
{"formula": "Fr2NaSbBr6", "space_group": "Fm-3m", "property": "effective masses", "method": {"name": "r²SCAN+rVV10 without spin–orbit coupling or phonons, as the bare bands' conductivity masses, averaged over each edge's carriers at 300 K", "program": "The DFT code and BoltzTraP2 26.3.1", "known_error": "In our tests against HSE06 with spin–orbit coupling, r²SCAN's mean masses were 8% off for the electrons of 12 semiconductors and 13% off for the holes of nine, which were mostly too light."}, "notes": ["The distance to the next band is the least at one k-point, among the states within 0.1 eV of the edge.", "Spin–orbit coupling on its heavy atoms can change the masses markedly.", "The remaining notes are on the crystal's structure and ground state.", "Nearly all the compounds of Fr from which the hull is built are copies of like elements' compounds, so a missing competing phase is likelier than usual.", "The gap of a halide in r²SCAN+rVV10 is typically 25 to 35% too narrow, by our tests."], "structure": {"cell": {"a": 11.287}, "sites": [["Fr", "8c", 0.25, 0.25, 0.25], ["Na", "4a", 0, 0, 0], ["Sb", "4b", 0.5, 0.5, 0.5], ["Br", "24e", 0.2531, 0, 0]], "relaxed_in": "r²SCAN+rVV10", "starting_structure": "a guess, made by putting other elements into another crystal's structure, with its cell estimated from like compounds, by learned potentials and a fit to DFT's volumes"}, "values": {"electron_mass_mₑ": 0.46, "electron_density_of_states_mass_mₑ": 1.2, "effective_density_of_conduction_states_at_300_K_per_cm3": 3.1e+19, "conduction_bottom_at": "L", "distance_to_the_next_conduction_band_eV": 0.96, "hole_mass_mₑ": 1.9, "hole_density_of_states_mass_mₑ": 6.8, "effective_density_of_valence_states_at_300_K_per_cm3": 4.4e+20, "valence_top_at": "W", "distance_to_the_next_valence_band_eV": 0.72}, "ground_state": {"method": "r²SCAN+rVV10", "program": "dft", "energy_above_hull_meV_per_atom": 10, "magnetic_order": "none"}, "run_times": {"this_property": ["r²SCAN+rVV10 single point with band energies (10 atoms, 3×3×3 k-mesh, bands at 16 k-points): 13 s on 4 vCPUs (Intel Xeon).", "r²SCAN+rVV10 single point with band energies, 4 runs (10 atoms, 3×3×3 k-mesh): from 15 s (bands at 223 k-points) to 89 s (bands at 320 k-points) on 16 vCPUs, summing to 3.9 min.", "BoltzTraP2, band interpolation and Boltzmann transport (10 atoms, 4 bands, 294 irreducible k-points): 4 s on 4 vCPUs (AMD EPYC).", "Together these used 63 vCPU-minutes."]}}